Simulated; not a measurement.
{"property": "nucleation of a metal on a surface: a small cluster, flat against heaped", "metal": "Al", "atoms": 3, "substrate": "monolayer MoTe₂", "series": ["Al clusters on monolayer MoTe₂, by the number of atoms", "Clusters of 3 atoms on monolayer MoTe₂, by the metal", "Clusters of 3 Al atoms, by the substrate"], "slab": "It's one free-standing layer. Its cell has 48 atoms.", "method": "Plane-wave PAW DFT in our DFT code, with a dipole correction, a 2×2 k-mesh and 0.03 eV of Gaussian smearing, from which the energies are extrapolated to none. r²SCAN+rVV10 (cutoff 450 eV) chose the structures. PBEsol (420 eV) and rev-vdW-DF2 (420 eV) relaxed those again wherever they give a value, with no wider search. Each of these has its own lattice constant. In our DFT code each final energy had a search for lower electronic states with collinear spins, which doesn't try every magnetic order. There is no spin–orbit, zero-point or thermal term, and no vibrations were calculated. The free atom is in each method's lowest state, which needn't be the real atom's.", "search": "The learned potentials PET-MAD-S v1.6.0 and PET-OMat-S v1.0.0 (with D3) and a third one relaxed 370 random, grown and altered starts, and any that split or came within 4.3 Å of its periodic image was dropped. r²SCAN+rVV10 at 450 eV on a 1×1 k-mesh shifted off Γ began to relax 16 of their low structures, and went on with 8, of which 3 had the full settings. A potential also chose some of the relaxations' steps, but every structure here ends on DFT's own forces (at most 0.06 eV/Å, or 0.08 in the other relaxed methods).", "definitions": "A cluster is heaped if an atom sits on top of others, or stands over 1.2 Å above one and clearly further from the slab, so an upright one counts. Any other is called flat, and can be tilted, puckered or even three-dimensional. Either may be a saddle. One under which a bond of the slab has parted counts apart, as reacted. Reactions, alloying and defects weren't searched for. But for their difference, the energies are of the lower of flat and heaped, and a positive binding is a gain.", "known_errors": "This method missed our own marks against measurements. In r²SCAN+rVV10, dimers' binding on metals had a median error of 47% (0.09 eV; always guessing the measured median gives 34%), too strong in 6 of 14, with the right sign in 10 of 11 changes over 0.1 eV. Lone atoms' binding, nearly all on metals, had a median error of 26% (0.53 eV; always guessing the measured median gives 15%), too strong in 21 of 26, with the right sign in 48 of 62 changes over 0.1 eV. Whether the flat cluster of six is the lower gave the observed wetting in 50 of 59 pairs, and wrongly said 'wets' in 9 and 'does not wet' in 0, while guessing that metals alone are wetted gets 50. No nitride, silica or passivated face was among these. A search of twice the effort from another seed, on 25 random pairs of this sort, ended over 0.1 eV lower for 8 of 129 structures and as much higher for 1 (by at most 1.2 eV, or 11% of that one's binding against free atoms). It found 6 forms that the first hadn't, and missed 3. With a denser mesh (and a metal one layer thicker) or a wider sheet, the binding per atom of 12 clusters of four against free atoms moved by at most 0.09 eV (2%). Heaped less flat moved by at most 0.11 eV (10% of its mean size), but for one case whose new search missed the lowest heap, by 2.0 eV.", "doubts": ["Some of these results are doubtful; see the notes after them."], "energies_eV": {"heaped less flat, for the whole cluster (positive if flat is lower)": {"r²SCAN+rVV10": 0.39, "PBEsol": 0.28, "rev-vdW-DF2": 0.34}, "binding per atom, against lone adatoms": {"r²SCAN+rVV10": 0.45, "PBEsol": 0.43, "rev-vdW-DF2": 0.42}, "binding of the last atom, against a lone adatom": {"r²SCAN+rVV10": 1.0, "PBEsol": 0.78, "rev-vdW-DF2": 0.81}, "energy per atom over the bulk metal": {"r²SCAN+rVV10": 1.85, "PBEsol": 1.81, "rev-vdW-DF2": 1.6}, "binding per atom, against free atoms": {"r²SCAN+rVV10": 1.89, "PBEsol": 2.0, "rev-vdW-DF2": 1.75}}, "agreement_on_the_sign": {"heaped less flat, for the whole cluster (positive if flat is lower)": "all 3 methods agree", "binding per atom, against lone adatoms": "all 3 methods agree"}, "changes_of_form": ["Of the heaped structures that r²SCAN+rVV10 followed, 4 became flat. So the one that is given may be barely stable, or a saddle."], "structures_in_r²SCAN+rVV10": {"surface_cell_ang": [[14.16, 0.0], [7.08, 12.26]], "flat": {"shape": "planar", "raised_atoms": 0, "distances_between_neighbours_ang": [2.62, 2.63, 2.63], "each_atom's_nearest_in_the_slab_ang": ["Te 2.75", "Te 2.78", "Te 2.78"], "heights_over_the_clean_slab's_highest_atom_but_H_ang": [2.58, 2.67, 2.66], "largest_move_of_a_slab_atom_but_H_ang": 0.16, "bader_charge_e": 0.94, "atoms'_Hirshfeld_moments_muB": [0.4, -0.2, -0.1], "moment_of_the_cell_muB": 1.0, "highest_filled_and_lowest_empty_level_on_the_mesh_from_the_vacuum_eV": [-4.38, -3.97], "binding_within_the_cluster_lifted_off_and_frozen_eV": 4.13, "binding_of_that_frozen_cluster_to_the_slab_eV": 1.53, "distance_to_its_periodic_image_ang": 11.5, "atoms_from_its_middle_ang": ["Al -1.34 -0.71 -0.05", "Al 0.06 1.51 0.03", "Al 1.28 -0.80 0.02"], "nearest_slab_atoms_ang": ["Te -1.80 -1.06 -2.75", "Te 1.72 -1.07 -2.70", "Te -0.05 2.01 -2.70"]}, "heaped": {"shape": "planar", "raised_atoms": 1, "distances_between_neighbours_ang": [2.54, 2.61, 2.63], "each_atom's_nearest_in_the_slab_ang": ["Te 4.77", "Te 2.92, Te 2.93, Te 3.00", "Te 2.75"], "heights_over_the_clean_slab's_highest_atom_but_H_ang": [4.51, 2.07, 2.67], "largest_move_of_a_slab_atom_but_H_ang": 0.08, "bader_charge_e": 0.74, "atoms'_Hirshfeld_moments_muB": [0.0, 0.2, 0.3], "moment_of_the_cell_muB": 1.0, "highest_filled_and_lowest_empty_level_on_the_mesh_from_the_vacuum_eV": [-4.4, -4.0], "binding_within_the_cluster_lifted_off_and_frozen_eV": 4.16, "binding_of_that_frozen_cluster_to_the_slab_eV": 1.12, "distance_to_its_periodic_image_ang": 12.0, "atoms_from_its_middle_ang": ["Al 0.35 -0.16 1.43", "Al 0.92 -0.58 -1.02", "Al -1.28 0.73 -0.41"], "nearest_slab_atoms_ang": ["Te -0.91 0.50 -3.13", "Te 0.93 -2.65 -3.06", "Te 2.74 0.48 -3.06"]}}, "lone_adatom": {"binding_against_the_free_atom_eV": {"r²SCAN+rVV10": 1.44, "PBEsol": 1.57, "rev-vdW-DF2": 1.33}, "in_r²SCAN+rVV10": {"each_atom's_nearest_in_the_slab_ang": ["Te 2.87, Te 2.87, Te 2.92"], "heights_over_the_clean_slab's_highest_atom_but_H_ang": [1.95], "largest_move_of_a_slab_atom_but_H_ang": 0.21, "bader_charge_e": 0.74, "atoms'_Hirshfeld_moments_muB": [0.0], "moment_of_the_cell_muB": 1.0, "highest_filled_and_lowest_empty_level_on_the_mesh_from_the_vacuum_eV": [-4.07, -3.67]}}, "free_atom's_unpaired_electrons": {"r²SCAN+rVV10": 1.0, "PBEsol": 1.0, "rev-vdW-DF2": 1.0, "HSE06+D3(BJ)": 1.0, "r²SCAN+rVV10 in VASP": 1.0}, "bulk_metal_cohesive_energy_eV": {"r²SCAN+rVV10": 3.74, "PBEsol": 3.81, "rev-vdW-DF2": 3.35}, "clean_slab_in_r²SCAN+rVV10": {"band_edges_from_the_vacuum_on_a_3x3_mesh_through_Gamma_eV": [-5.07, -3.9]}, "other_runs": "Those of the lone adatom, the clean slab and the other references are in this pair's record of two atoms, and each smaller cluster's in its own.", "notes_on_the_results": {"doubts": ["The program questioned the state or energy of the lone adatom in HSE06+D3(BJ) (dispersion_reference_change) and the heaped cluster in r²SCAN+rVV10 (unconfirmed_state)."]}, "run_times": ["relaxations with a learned potential, and not DFT, 4 runs (51 atoms): 1 to 14 s each on one shared H100.", "search for a cluster's structures on the learned potential PET-MAD-S v1.6.0 (51 atoms): 136 s on 8 vCPUs (Intel Xeon).", "search for a cluster's structures on the learned potential PET-OMat-S v1.0.0 (51 atoms): 181 s on 8 vCPUs (Intel Xeon).", "r²SCAN+rVV10 points of a first look at a cluster, in our DFT code, 9 runs (51 atoms): 115 to 692 s each on 8 vCPUs (AMD EPYC, AMD EPYC 9755, Intel Xeon).", "r²SCAN+rVV10 points of a first look at a cluster (first steps chosen on PET-OMat-S v1.0.0, corrected to them), in our DFT code, 3 runs (51 atoms): 171 to 202 s each on 8 vCPUs (AMD EPYC, AMD EPYC 9755, Intel Xeon).", "r²SCAN+rVV10 points of a first look at a cluster (first steps chosen on PET-MAD-S v1.6.0, corrected to them), in our DFT code, 4 runs (51 atoms): 124 to 271 s each on 8 vCPUs (AMD EPYC, AMD EPYC 9755).", "r²SCAN+rVV10 points that relax a cluster (first steps chosen on PET-MAD-S v1.6.0, corrected to them), in our DFT code, 2 runs (51 atoms): 612 to 1,089 s each on 8 vCPUs (AMD EPYC, Intel Xeon).", "r²SCAN+rVV10 points that relax a cluster, in our DFT code, 4 runs (51 atoms): 84 to 467 s each on 8 vCPUs (AMD EPYC, Intel Xeon).", "r²SCAN+rVV10 points that relax a cluster (first steps chosen on PET-OMat-S v1.0.0, corrected to them), in our DFT code, 2 runs (51 atoms): 71 to 800 s each on 8 vCPUs (AMD EPYC 9755, Intel Xeon).", "r²SCAN+rVV10 points that relax a cluster, with the search for lower states (first steps chosen on PET-MAD-S v1.6.0, corrected to them), in our DFT code (51 atoms): 2,147 s on 16 vCPUs (Intel Xeon).", "r²SCAN+rVV10 points that relax a cluster, with the search for lower states, in our DFT code, 2 runs (51 atoms): 1,288 to 3,355 s each on 16 vCPUs (AMD EPYC, Intel Xeon).", "PBEsol points that relax a cluster, with the search for lower states, in our DFT code, 2 runs (51 atoms): 332 to 614 s each on 16 vCPUs (Intel Xeon).", "rev-vdW-DF2 points that relax a cluster, with the search for lower states, in our DFT code, 2 runs (51 atoms): 247 to 475 s each on 16 vCPUs (AMD EPYC).", "r²SCAN+rVV10 single points of a cluster lifted off its slab, with the search for lower states, in our DFT code, 2 runs (3 atoms): 78 to 162 s each on 8 vCPUs (AMD EPYC, Intel Xeon)."]}